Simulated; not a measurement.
{"property": "nucleation of a metal on a surface: a small cluster, flat against heaped", "metal": "Bi", "atoms": 4, "substrate": "Ag(111)", "series": ["Bi clusters on Ag(111), by the number of atoms", "Clusters of 4 atoms on Ag(111), by the metal", "Clusters of 4 Bi atoms, by the substrate"], "slab": "The slab was cut from the bulk crystal, and its lowest 32 atoms are held. Its cell has 64 atoms.", "method": "Plane-wave PAW DFT, with a dipole correction, a 3×3 k-mesh and 0.15 eV of Gaussian smearing, from which the energies are extrapolated to none. r²SCAN+rVV10 (cutoff 450 eV) chose the structures. RPBE (420 eV) and PBEsol (420 eV) relaxed those again wherever they give a value, with no wider search. Each of these has its own lattice constant. In the DFT code each final energy had a search for lower electronic states with collinear spins, which doesn't try every magnetic order. There is no spin–orbit, zero-point or thermal term, and no vibrations were calculated. The free atom is in each method's lowest state, which needn't be the real atom's.", "search": "The learned potentials PET-MAD-S v1.6.0 and PET-OMat-S v1.0.0 (with D3) relaxed 200 random, grown and altered starts, and any that split or came within 4.3 Å of its periodic image was dropped. r²SCAN+rVV10 at 450 eV on a 2×2 k-mesh shifted off Γ began to relax 12 of their low structures, and went on with 6, of which 3 had the full settings. A potential also chose some of the relaxations' steps, but every structure here ends on DFT's own forces (at most 0.06 eV/Å, or 0.08 in the other relaxed methods).", "definitions": "A cluster is heaped if an atom sits on top of others, or stands over 1.2 Å above one and clearly further from the slab, so an upright one counts. Any other is called flat, and can be tilted, puckered or even three-dimensional. Either may be a saddle. One under which a bond of the slab has parted counts apart, as reacted. Reactions, alloying and defects weren't searched for. But for their difference, the energies are of the lower of flat and heaped, and a positive binding is a gain.", "known_errors": "This method missed our own marks against measurements. In r²SCAN+rVV10, dimers' binding on metals had a median error of 47% (0.09 eV; always guessing the measured median gives 34%), too strong in 6 of 14, with the right sign in 10 of 11 changes over 0.1 eV. Lone atoms' binding, nearly all on metals, had a median error of 26% (0.53 eV; always guessing the measured median gives 15%), too strong in 21 of 26, with the right sign in 48 of 62 changes over 0.1 eV. Whether the flat cluster of six is the lower gave the observed wetting in 50 of 59 pairs, and wrongly said 'wets' in 9 and 'does not wet' in 0, while guessing that metals alone are wetted gets 50. No nitride, silica or passivated face was among these. A search of twice the effort from another seed, on 25 random pairs of this sort, ended over 0.1 eV lower for 8 of 129 structures and as much higher for 1 (by at most 1.2 eV, or 11% of that one's binding against free atoms). It found 6 forms that the first hadn't, and missed 3. With a denser mesh (and a metal one layer thicker) or a wider sheet, the binding per atom of 12 clusters of four against free atoms moved by at most 0.09 eV (2%). Heaped less flat moved by at most 0.11 eV (10% of its mean size), but for one case whose new search missed the lowest heap, by 2.0 eV.", "energies_eV": {"heaped less flat, for the whole cluster (positive if flat is lower)": {"r²SCAN+rVV10": 1.55, "RPBE": 0.91, "PBEsol": 1.39}, "binding per atom, against lone adatoms": {"r²SCAN+rVV10": 0.45, "RPBE": 0.43, "PBEsol": 0.45}, "binding of the last atom, against a lone adatom": {"r²SCAN+rVV10": 0.52, "RPBE": 0.43, "PBEsol": 0.48}, "binding per atom, against free atoms": {"r²SCAN+rVV10": 2.89, "RPBE": 2.3, "PBEsol": 3.25}, "binding against two clusters, of 2 and 2 atoms": {"r²SCAN+rVV10": 0.95, "RPBE": 0.86, "PBEsol": 0.93}}, "agreement_on_the_sign": {"heaped less flat, for the whole cluster (positive if flat is lower)": "all 3 methods agree", "binding per atom, against lone adatoms": "all 3 methods agree"}, "structures_in_r²SCAN+rVV10": {"surface_cell_ang": [[11.53, 0.0], [5.77, 9.99]], "flat": {"shape": "planar", "raised_atoms": 0, "distances_between_neighbours_ang": [3.09, 3.09, 3.14, 3.14], "each_atom's_nearest_in_the_slab_ang": ["Ag 2.94, Ag 2.95, Ag 3.02", "Ag 2.94, Ag 2.95, Ag 3.02", "Ag 2.94, Ag 2.95, Ag 3.02", "Ag 2.94, Ag 2.95, Ag 3.03"], "heights_over_the_clean_slab's_highest_atom_but_H_ang": [2.45, 2.45, 2.45, 2.45], "largest_move_of_a_slab_atom_but_H_ang": 0.06, "bader_charge_e": 0.35, "atoms'_Hirshfeld_moments_muB": [0.0, 0.0, 0.0, 0.0], "moment_of_the_cell_muB": 0.0, "work_function_eV": 4.1, "binding_within_the_cluster_lifted_off_and_frozen_eV": 5.81, "binding_of_that_frozen_cluster_to_the_slab_eV": 5.75, "distance_to_its_periodic_image_ang": 7.3, "atoms_from_its_middle_ang": ["Bi 0.59 2.13 0.00", "Bi 2.14 -0.55 0.00", "Bi -0.59 -2.12 0.00", "Bi -2.13 0.55 0.00"], "nearest_slab_atoms_ang": ["Ag -3.63 1.25 -2.43", "Ag -0.73 1.28 -2.49", "Ag 0.75 -1.29 -2.49", "Ag -0.73 -3.78 -2.43", "Ag 0.74 3.78 -2.43", "Ag 3.65 -1.26 -2.43", "Ag 2.20 1.27 -2.41", "Ag -2.19 -1.27 -2.42"]}, "heaped": {"shape": "three-dimensional", "raised_atoms": 1, "distances_between_neighbours_ang": [3.07, 3.07, 3.07, 3.08, 3.08, 3.08], "each_atom's_nearest_in_the_slab_ang": ["Ag 3.08, Ag 3.12, Ag 3.12", "Ag 3.08, Ag 3.12, Ag 3.12", "Ag 3.08, Ag 3.12, Ag 3.12", "Ag 5.37"], "heights_over_the_clean_slab's_highest_atom_but_H_ang": [2.6, 2.6, 2.6, 5.11], "largest_move_of_a_slab_atom_but_H_ang": 0.06, "bader_charge_e": 0.35, "atoms'_Hirshfeld_moments_muB": [0.0, 0.0, 0.0, 0.0], "moment_of_the_cell_muB": 0.0, "work_function_eV": 3.86, "binding_within_the_cluster_lifted_off_and_frozen_eV": 7.68, "binding_of_that_frozen_cluster_to_the_slab_eV": 2.34, "distance_to_its_periodic_image_ang": 8.5, "atoms_from_its_middle_ang": ["Bi 1.54 0.89 -0.63", "Bi 0.00 -1.78 -0.63", "Bi -1.54 0.89 -0.63", "Bi 0.00 0.00 1.88"], "nearest_slab_atoms_ang": ["Ag 0.00 -3.37 -3.26", "Ag -2.92 1.69 -3.26", "Ag 2.92 1.69 -3.26", "Ag -1.48 -0.86 -3.21", "Ag 1.49 -0.86 -3.21", "Ag 0.00 1.72 -3.21"]}}, "lone_adatom": {"binding_against_the_free_atom_eV": {"r²SCAN+rVV10": 2.43, "RPBE": 1.87, "PBEsol": 2.8}, "in_r²SCAN+rVV10": {"each_atom's_nearest_in_the_slab_ang": ["Ag 2.78, Ag 2.78, Ag 2.78"], "heights_over_the_clean_slab's_highest_atom_but_H_ang": [2.15], "largest_move_of_a_slab_atom_but_H_ang": 0.1, "bader_charge_e": 0.1, "atoms'_Hirshfeld_moments_muB": [0.0], "moment_of_the_cell_muB": 0.0, "work_function_eV": 4.49}}, "free_atom's_unpaired_electrons": {"r²SCAN+rVV10": 3.0, "RPBE": 3.0, "PBEsol": 3.0}, "clean_slab_in_r²SCAN+rVV10": {"work_function_eV": 4.53}, "other_runs": "Those of the lone adatom, the clean slab and the other references are in this pair's record of two atoms, and each smaller cluster's in its own.", "run_times": ["search for a cluster's structures on the learned potential PET-MAD-S v1.6.0 (68 atoms): 272 s on 8 vCPUs (AMD EPYC).", "search for a cluster's structures on the learned potential PET-OMat-S v1.0.0 (68 atoms): 146 s on 8 vCPUs (Intel Xeon).", "r²SCAN+rVV10 points of a first look at a cluster (first steps chosen on PET-MAD-S v1.6.0, corrected to them), in the DFT code, 6 runs (68 atoms): 17 to 18 s each on one H100.", "r²SCAN+rVV10 points of a first look at a cluster (first steps chosen on PET-OMat-S v1.0.0, corrected to them), in the DFT code, 6 runs (68 atoms): 16 to 23 s each on one H100.", "r²SCAN+rVV10 points that relax a cluster (first steps chosen on PET-OMat-S v1.0.0, corrected to them), in the DFT code (68 atoms): 20 s on one H100.", "r²SCAN+rVV10 points that relax a cluster, with the search for lower states (first steps chosen on PET-OMat-S v1.0.0, corrected to them), in the DFT code (68 atoms): 34 s on one H100.", "r²SCAN+rVV10 points that relax a cluster, with the search for lower states (first steps chosen on PET-MAD-S v1.6.0, corrected to them), in the DFT code, 2 runs (68 atoms): 39 to 40 s each on one H100.", "RPBE points that relax a cluster, with the search for lower states (first steps chosen on PET-OMat-S v1.0.0, corrected to them), in the DFT code (68 atoms): 25 s on one H100.", "PBEsol points that relax a cluster, with the search for lower states (first steps chosen on PET-OMat-S v1.0.0, corrected to them), in the DFT code (68 atoms): 24 s on one H100.", "r²SCAN+rVV10 single points of a cluster lifted off its slab, with the search for lower states, in the DFT code, 2 runs (4 atoms): 11 to 13 s each on one H100.", "RPBE points that relax a cluster, with the search for lower states (first steps chosen on PET-MAD-S v1.6.0, corrected to them), in the DFT code (68 atoms): 30 s on one H100.", "PBEsol points that relax a cluster, with the search for lower states (first steps chosen on PET-MAD-S v1.6.0, corrected to them), in the DFT code (68 atoms): 30 s on one H100."]}